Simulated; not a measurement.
{"material": "P-3m1 PtSe₂(0001) on R-3c Al₂O₃(0001)", "family": "metals on semiconductors and insulators", "design": {"substrate": "Al2O3", "film": "PtSe2", "fit": 1}, "method": "One abrupt interface between two stoichiometric slabs in vacuum, at 0 K, with the film strained to the substrate. Each crystal was relaxed beforehand in r²SCAN+rVV10 in VASP. The learned potential PET-MAD ranked its faces and endings, and with D3 chose the arrangement, and but for a ferromagnet set the film's thinning and inner displacements and each slab's far face, which DFT holds as they are. r²SCAN+rVV10 in our DFT code (PAW, 480 eV, dipole correction) relaxed up to 6 Å on each side of the interface, and the same atoms of each slab alone, for up to three pairs of endings. The values are those of the pair with the highest work of separation less what its two cuts cost in the potential. Band edges are those of the unstrained bulk crystals in HSE06, plus any spin–orbit shift from r²SCAN in VASP, lined up by the atoms' potentials in each slab's middle, and followed to the interface along any field there.", "check_against_measurements": {"summary": "The barriers were compared with published measurements on 249 pairs, whatever face was measured and with a pair's two barriers related by its measured gap, and were 0.45 eV off for electrons and 0.53 for holes (root mean square), with the largest misses on wide gaps. Their differences between two substrates under one metal beat predicting none, though for electrons only narrowly without the gaps of over 5 eV, but those between two metals on one substrate didn't: they were 0.44 eV off against 0.38, though 70% of those measured at 0.2 eV or more had the right sign. The works were compared with those of 62 pairs, mostly from liquid drops on ceramics or glass and then raised by 28% (the median by which the solid metals' calculated surface energies exceed their liquids' measured surface tensions), and were 0.76 J/m² too high on average, most of all on nitrides, SiC and diamond, and their differences were worse than predicting none (1.04 against 0.54 J/m²). The dipole is unchecked. Where two metals' barriers were calculated to differ by 0.65 eV or more, the measured difference was typically a third of that, so a ranking of metals is the calculation's, and may not hold in real contacts. The 25 electron barriers that were calculated at 0.6 eV or less, with 1.5 eV or more for holes, were 0.5 eV too low on average. About a fifth of the library was added after this comparison: most of its magnets, ordered alloys and semimetals, every crystal of over 24 atoms, and those with Pr, Nd or a noble gas. Eleven electron barriers with those metals, seven of them Cr's, were then 0.77 eV off, or 0.43 without Cr on BN, which was 2.2 eV too low. Three more were stopped unfinished.", "properties": {"electron barrier": {"bar": "missed, with an error in a change of substrate of 0.63 eV, against a bar of 0.40 and 1.31 for predicting no change", "least_change_taken_as_resolved": "0.65 eV"}, "hole barrier": {"bar": "missed, with an error in a change of substrate of 0.80 eV, against a bar of 0.40 and 1.71 for predicting no change", "least_change_taken_as_resolved": "0.8 eV"}}, "failed": {"a barrier's change between two metals on one substrate": "an error of 0.44 eV, against a bar of 0.40 and 0.38 for predicting no change", "work of separation": "an error in a change of 1.04 J/m², against a bar of 0.45 and 0.54 for predicting no change"}}, "known_limit": "Against measurements of liquid metals on crystals with a gap, this method's works of separation did worse than predicting no change. They are those of ideal, clean faces, and can be many times the measured ones, above all on diamond, SiC and nitrides. Our DFT code often warns that a k-mesh, which is shifted off Γ, lacks the crystal's symmetry. For 107 bulk crystals with that warning, the HSE06 gaps were within 0.1 eV of VASP's. Its effect on the slabs is untested.", "warnings": ["Nothing tests whether the two crystals would react, or whether this interface could be grown. Other faces, endings or oxygen contents can give very different values."], "substrate": {"formula": "Al2O3", "space_group": "R-3c", "lattice_lengths_A": [4.749, 4.749, 12.952], "face": "(0001)", "cells_in_the_ending": 1, "outer_planes_before_relaxing": "Al, O₃ at 0.8 Å, Al at 1.7 Å, Al at 2.2 Å", "hse06_gap_eV": 8.2, "spin_orbit_coupling_included": false, "bare_ionisation_energy_eV": 7.6, "bare_electron_affinity_eV": -0.6}, "film": {"formula": "PtSe2", "space_group": "P-3m1", "lattice_lengths_A": [3.73, 3.73, 5.346], "face": "(0001)", "cells_in_the_ending": 1, "outer_planes_before_relaxing": "Se, Pt at 1.3 Å, Se at 2.6 Å", "bare_work_function_eV": 4.98}, "fit": "7 cells of PtSe₂(0001) on 4 of Al₂O₃(0001), with [41-50] along [1-210], in 78.1 Å² and 223 atoms; the film is strained by −3.8% and −3.8% in the plane and +6.0% along its normal", "values": {"electron_barrier_eV": 5.99, "hole_barrier_eV": 2.21, "work_of_separation_J_per_m2": 0.47, "shortest_distance_across_A": 2.75, "interface_dipole_eV": -0.42}, "standard_errors": {}, "definitions": {"electron_barrier_eV": "The substrate's conduction edge less the Fermi level.", "hole_barrier_eV": "The Fermi level less the substrate's valence edge.", "work_of_separation_J_per_m2": "The energy to part the interface into two relaxed slabs, with the film still strained.", "shortest_distance_across_A": "The shortest distance between an atom of the substrate and one of the film.", "interface_dipole_eV": "How far joining raises the film's levels against the substrate's, from where a common vacuum level puts them."}, "search": ["the learned potential PET-MAD, with D3's dispersion, relaxed 32 placings, and has a work of separation of 0.61 J/m² for this one", "Al₂O₃ ends, before relaxing and in one cell of its face, in Al, O₃ at 0.8 Å, Al at 1.7 Å, Al at 2.2 Å", "PtSe₂ ends, before relaxing and in one cell of its face, in Se, Pt at 1.3 Å, Se at 2.6 Å"], "other_endings": [], "bonding": "shortest distance across 2.75 Å (Se–Al, the film's atom first); contacts within 1.17 times their covalent radii and 0.7 Å of both atoms' shortest: Se–Al 3.8 per nm² at 2.75–2.76 Å", "structure": {"cell_A": [[9.498, 0.0, 0.0], [-4.749, 8.226, 0.0], [0.0, 0.0, 46.08]], "symbols": "Al O O O Al Al O O O Al Al O O O Al Al O O O Al Al O O O Al Al O O O Al Al O O O Al Al O O O Al Al O O O Al Al O O O Al Al O O O Al Al O O O Al Al O O O Al Al O O O Al Al O O O Al Al O O O Al Al O O O Al Al O O O Al Al O O O Al Al O O O Al Al O O O Al Al O O O Al Al O O O Al Al O O O Al Al O O O Al Al O O O Al Al O O O Al Al O O O Al Al O O O Al Al O O O Al Al O O O Al Al O O O Al Se Pt Se Se Pt Se Se Pt Se Se Pt Se Se Pt Se Se Pt Se Se Pt Se Se Pt Se Se Pt Se Se Pt Se Se Pt Se Se Pt Se Se Pt Se Se Pt Se Se Pt Se Se Pt Se Se Pt Se Se Pt Se Se Pt Se Se Pt Se Se Pt Se", "substrate_atoms": 160, "positions_from_the_learned_potential_A": [[0.0, 2.74, 6.91], [0.8, 1.27, 7.1], [0.87, 4.17, 7.1], [3.07, 2.78, 7.1], [2.37, 1.37, 7.99], [7.12, 4.11, 8.25], [1.64, 0.09, 9.25], [3.85, 1.37, 9.25], [1.63, 2.65, 9.25], [0.0, 2.74, 10.12], [2.37, 1.37, 10.58], [0.73, 4.0, 11.43], [-1.45, 2.74, 11.43], [0.73, 1.48, 11.43], [2.37, 4.11, 12.27], [0.0, 2.74, 12.75], [1.65, 2.85, 13.59], [-0.92, 4.11, 13.59], [4.02, 1.26, 13.59], [2.37, 1.37, 14.42], [0.0, 0.0, 14.91], [3.1, 2.63, 15.74], [0.92, 1.37, 15.74], [3.1, 0.11, 15.74], [-0.0, 2.74, 16.58], [2.37, 1.37, 17.07], [-0.73, 1.48, 17.9], [1.45, 2.74, 17.9], [-0.73, 4.0, 17.9], [2.37, 4.11, 18.77], [0.0, 2.74, 19.24], [0.75, 1.27, 20.08], [0.91, 4.12, 20.07], [3.1, 2.83, 20.08], [2.37, 1.37, 21.11], [0.01, 0.01, 21.36], [1.58, 0.08, 22.25], [3.89, 1.33, 22.25], [1.65, 2.7, 22.25], [-0.02, 2.78, 22.62], [-2.37, 6.86, 6.91], [-1.57, 5.38, 7.1], [3.25, 0.06, 7.1], [0.7, 6.89, 7.1], [0.0, 5.48, 7.99], [4.75, 8.23, 8.25], [-0.74, 4.2, 9.25], [1.48, 5.48, 9.25], [-0.74, 6.76, 9.25], [-2.37, 6.85, 10.12], [-0.0, 5.48, 10.58], [-1.65, 8.11, 11.43], [-3.83, 6.85, 11.43], [-1.65, 5.6, 11.43], [-0.0, 8.23, 12.27], [-2.37, 6.85, 12.75], [-0.73, 6.97, 13.59], [-3.29, 8.23, 13.59], [1.65, 5.37, 13.59], [-0.0, 5.48, 14.42], [-2.37, 4.11, 14.91], [0.73, 6.74, 15.74], [-1.45, 5.48, 15.74], [0.73, 4.22, 15.74], [-2.37, 6.85, 16.58], [0.0, 5.48, 17.07], [-3.1, 5.6, 17.9], [-0.92, 6.85, 17.9], [-3.1, 8.11, 17.9], [4.75, 0.0, 18.77], [-2.38, 6.86, 19.24], [-1.63, 5.39, 20.04], [3.28, 0.01, 20.08], [0.73, 6.95, 20.09], [-0.01, 5.49, 21.07], [-2.37, 4.11, 21.3], [-0.81, 4.22, 22.17], [1.5, 5.43, 22.24], [-0.73, 6.82, 22.23], [-2.4, 6.82, 22.62], [4.75, 2.74, 6.91], [5.55, 1.27, 7.1], [5.62, 4.17, 7.1], [7.82, 2.78, 7.1], [7.12, 1.37, 7.99], [2.37, 4.11, 8.25], [6.39, 0.09, 9.25], [8.6, 1.37, 9.25], [6.38, 2.65, 9.25], [4.75, 2.74, 10.12], [7.12, 1.37, 10.58], [5.48, 4.0, 11.43], [3.29, 2.74, 11.43], [5.48, 1.48, 11.43], [7.12, 4.11, 12.27], [4.75, 2.74, 12.75], [6.4, 2.85, 13.59], [3.83, 4.11, 13.59], [8.77, 1.26, 13.59], [7.12, 1.37, 14.42], [4.75, 0.0, 14.91], [7.85, 2.63, 15.74], [5.67, 1.37, 15.74], [7.85, 0.11, 15.74], [4.75, 2.74, 16.58], [7.12, 1.37, 17.07], [4.02, 1.48, 17.9], [6.2, 2.74, 17.9], [4.02, 4.0, 17.9], [7.12, 4.11, 18.75], [4.75, 2.74, 19.24], [5.49, 1.26, 20.07], [5.65, 4.12, 20.04], [7.85, 2.83, 20.04], [7.13, 1.38, 21.07], [4.74, 0.01, 21.37], [6.32, 0.1, 22.24], [8.64, 1.34, 22.23], [6.44, 2.71, 22.17], [4.79, 2.74, 22.63], [2.38, 6.86, 6.91], [3.18, 5.38, 7.1], [8.0, 0.06, 7.1], [5.45, 6.89, 7.1], [4.75, 5.48, 7.99], [0.0, 8.23, 8.25], [4.01, 4.2, 9.25], [6.23, 5.48, 9.25], [4.01, 6.76, 9.25], [2.37, 6.85, 10.12], [4.75, 5.48, 10.58], [3.1, 8.11, 11.43], [0.92, 6.85, 11.43], [3.1, 5.6, 11.43], [4.75, 8.23, 12.27], [2.37, 6.85, 12.75], [4.02, 6.97, 13.59], [1.45, 8.23, 13.59], [6.4, 5.37, 13.59], [4.75, 5.48, 14.42], [2.37, 4.11, 14.91], [5.48, 6.74, 15.74], [3.29, 5.48, 15.74], [5.48, 4.22, 15.74], [2.37, 6.85, 16.58], [4.75, 5.48, 17.07], [1.65, 5.6, 17.9], [3.83, 6.85, 17.9], [1.65, 8.11, 17.9], [0.0, 0.0, 18.77], [2.37, 6.86, 19.23], [3.12, 5.39, 20.09], [8.02, 0.01, 20.08], [5.47, 6.96, 20.07], [4.75, 5.47, 21.07], [2.38, 4.1, 21.37], [3.96, 4.18, 22.23], [6.25, 5.42, 22.16], [4.05, 6.81, 22.24], [2.38, 6.86, 22.51], [4.4, 6.47, 39.17], [-3.74, 8.04, 37.77], [-3.06, 6.08, 36.4], [4.4, 6.47, 33.57], [-3.74, 8.04, 32.17], [-3.06, 6.08, 30.78], [4.43, 6.45, 27.95], [-3.72, 8.04, 26.56], [-3.0, 6.17, 25.15], [1.01, 5.3, 39.17], [2.37, 6.87, 37.77], [3.05, 4.91, 36.4], [1.01, 5.29, 33.57], [2.36, 6.86, 32.17], [3.04, 4.9, 30.78], [0.98, 5.28, 27.95], [2.37, 6.86, 26.61], [3.01, 4.92, 25.18], [3.73, 2.95, 39.17], [5.08, 4.52, 37.77], [5.76, 2.56, 36.4], [3.72, 2.94, 33.57], [5.08, 4.51, 32.17], [5.76, 2.55, 30.78], [3.74, 2.99, 27.91], [5.07, 4.53, 26.49], [5.66, 2.55, 25.15], [-2.38, 4.12, 39.17], [-1.02, 5.69, 37.77], [-0.34, 3.73, 36.4], [7.11, 4.12, 33.57], [-1.03, 5.68, 32.17], [-0.35, 3.73, 30.78], [7.12, 4.11, 27.87], [-0.99, 5.68, 26.49], [-0.29, 3.64, 25.15], [0.33, 1.77, 39.17], [1.69, 3.34, 37.77], [2.37, 1.38, 36.4], [0.33, 1.77, 33.57], [1.69, 3.33, 32.17], [2.37, 1.38, 30.78], [0.29, 1.75, 27.91], [1.69, 3.32, 26.56], [2.37, 1.38, 25.16], [-1.7, 7.65, 39.17], [4.41, 0.99, 37.77], [0.33, 7.26, 36.4], [-1.71, 7.64, 33.57], [4.4, 0.98, 32.17], [0.33, 7.25, 30.78], [-1.67, 7.61, 27.91], [4.39, 0.99, 26.56], [0.37, 7.27, 25.18], [6.44, 0.6, 39.17], [7.8, 2.17, 37.77], [8.48, 0.21, 36.4], [6.43, 0.59, 33.57], [7.79, 2.16, 32.17], [8.47, 0.2, 30.78], [6.45, 0.62, 27.94], [7.79, 2.13, 26.49], [8.47, 0.15, 25.18]], "relaxed_positions_A": [[0.0, 2.74, 6.91], [0.8, 1.27, 7.1], [0.87, 4.17, 7.1], [3.07, 2.78, 7.1], [2.37, 1.37, 7.99], [7.12, 4.11, 8.25], [1.64, 0.09, 9.25], [3.85, 1.37, 9.25], [1.63, 2.65, 9.25], [0.0, 2.74, 10.12], [2.37, 1.37, 10.58], [0.73, 4.0, 11.43], [-1.45, 2.74, 11.43], [0.73, 1.48, 11.43], [2.37, 4.11, 12.27], [0.0, 2.74, 12.75], [1.65, 2.85, 13.59], [-0.92, 4.11, 13.59], [4.02, 1.26, 13.59], [2.37, 1.37, 14.42], [0.0, 0.0, 14.91], [3.1, 2.63, 15.74], [0.92, 1.37, 15.74], [3.1, 0.11, 15.74], [0.0, 2.74, 16.58], [2.37, 1.37, 17.07], [-0.73, 1.48, 17.9], [1.45, 2.74, 17.9], [-0.73, 4.0, 17.9], [2.37, 4.1, 18.76], [-0.0, 2.74, 19.22], [0.74, 1.27, 20.08], [0.91, 4.11, 20.07], [3.1, 2.84, 20.08], [2.37, 1.37, 21.1], [0.02, 0.01, 21.37], [1.59, 0.09, 22.25], [3.88, 1.33, 22.25], [1.65, 2.69, 22.25], [-0.02, 2.77, 22.57], [-2.37, 6.86, 6.91], [-1.57, 5.38, 7.1], [3.25, 0.06, 7.1], [0.7, 6.89, 7.1], [0.0, 5.48, 7.99], [4.75, 8.23, 8.25], [-0.74, 4.2, 9.25], [1.48, 5.48, 9.25], [-0.74, 6.76, 9.25], [-2.37, 6.85, 10.12], [-0.0, 5.48, 10.58], [-1.65, 8.11, 11.43], [-3.83, 6.85, 11.43], [-1.65, 5.6, 11.43], [0.0, 8.23, 12.27], [-2.37, 6.85, 12.75], [-0.73, 6.97, 13.59], [-3.29, 8.23, 13.59], [1.65, 5.37, 13.59], [0.0, 5.48, 14.42], [-2.37, 4.11, 14.91], [0.73, 6.74, 15.74], [-1.45, 5.48, 15.74], [0.73, 4.22, 15.74], [-2.37, 6.85, 16.58], [0.0, 5.48, 17.07], [-3.1, 5.6, 17.9], [-0.92, 6.85, 17.9], [-3.1, 8.11, 17.9], [4.74, 0.01, 18.76], [-2.37, 6.85, 19.22], [-1.63, 5.39, 20.05], [3.28, 0.01, 20.08], [0.78, 6.94, 20.13], [-0.02, 5.47, 21.08], [-2.37, 4.11, 21.3], [-0.82, 4.22, 22.19], [1.49, 5.41, 22.24], [-0.73, 6.82, 22.23], [-2.39, 6.82, 22.57], [4.75, 2.74, 6.91], [5.55, 1.27, 7.1], [5.62, 4.17, 7.1], [7.82, 2.78, 7.1], [7.12, 1.37, 7.99], [2.37, 4.11, 8.25], [6.39, 0.09, 9.25], [8.6, 1.37, 9.25], [6.38, 2.65, 9.25], [4.75, 2.74, 10.12], [7.12, 1.37, 10.58], [5.48, 4.0, 11.43], [3.29, 2.74, 11.43], [5.48, 1.48, 11.43], [7.12, 4.11, 12.27], [4.75, 2.74, 12.75], [6.4, 2.85, 13.59], [3.83, 4.11, 13.59], [8.77, 1.26, 13.59], [7.12, 1.37, 14.42], [4.75, 0.0, 14.91], [7.85, 2.63, 15.74], [5.67, 1.37, 15.74], [7.85, 0.11, 15.74], [4.75, 2.74, 16.58], [7.12, 1.37, 17.07], [4.02, 1.48, 17.9], [6.2, 2.74, 17.9], [4.02, 4.0, 17.9], [7.12, 4.11, 18.73], [4.75, 2.74, 19.22], [5.48, 1.27, 20.07], [5.65, 4.12, 20.05], [7.85, 2.83, 20.05], [7.12, 1.39, 21.08], [4.73, 0.02, 21.37], [6.31, 0.12, 22.23], [8.64, 1.33, 22.23], [6.44, 2.71, 22.19], [4.78, 2.74, 22.57], [2.38, 6.86, 6.91], [3.18, 5.38, 7.1], [8.0, 0.06, 7.1], [5.45, 6.89, 7.1], [4.75, 5.48, 7.99], [0.0, 8.23, 8.25], [4.01, 4.2, 9.25], [6.23, 5.48, 9.25], [4.01, 6.76, 9.25], [2.37, 6.85, 10.12], [4.75, 5.48, 10.58], [3.1, 8.11, 11.43], [0.92, 6.85, 11.43], [3.1, 5.6, 11.43], [4.75, 8.23, 12.27], [2.37, 6.85, 12.75], [4.02, 6.97, 13.59], [1.45, 8.23, 13.59], [6.4, 5.37, 13.59], [4.75, 5.48, 14.42], [2.37, 4.11, 14.91], [5.48, 6.74, 15.74], [3.29, 5.48, 15.74], [5.48, 4.22, 15.74], [2.37, 6.85, 16.58], [4.75, 5.48, 17.07], [1.65, 5.6, 17.9], [3.83, 6.85, 17.9], [1.65, 8.11, 17.9], [0.01, -0.0, 18.76], [2.37, 6.85, 19.17], [3.1, 5.43, 20.13], [8.0, -0.03, 20.13], [5.48, 6.95, 20.07], [4.77, 5.48, 21.08], [2.37, 4.09, 21.37], [3.96, 4.19, 22.23], [6.26, 5.41, 22.19], [4.07, 6.81, 22.24], [2.37, 6.85, 22.07], [4.4, 6.48, 39.32], [-3.74, 8.05, 37.92], [-3.06, 6.09, 36.55], [4.39, 6.47, 33.71], [-3.75, 8.04, 32.32], [-3.07, 6.08, 30.93], [4.41, 6.44, 27.93], [-3.73, 8.04, 26.59], [-3.03, 6.15, 25.16], [1.0, 5.3, 39.32], [2.36, 6.87, 37.92], [3.04, 4.91, 36.55], [1.0, 5.3, 33.71], [2.36, 6.87, 32.32], [3.04, 4.91, 30.93], [0.99, 5.3, 27.94], [2.37, 6.86, 26.57], [3.02, 4.9, 25.17], [3.72, 2.95, 39.32], [5.08, 4.52, 37.92], [5.76, 2.56, 36.55], [3.71, 2.95, 33.71], [5.07, 4.52, 32.32], [5.75, 2.56, 30.93], [3.75, 2.98, 27.93], [5.07, 4.51, 26.52], [5.69, 2.54, 25.16], [-2.39, 4.13, 39.32], [-1.03, 5.7, 37.92], [-0.35, 3.74, 36.55], [7.1, 4.12, 33.71], [-1.04, 5.69, 32.32], [-0.36, 3.73, 30.93], [7.12, 4.12, 27.89], [-1.01, 5.69, 26.52], [-0.29, 3.66, 25.16], [0.33, 1.78, 39.32], [1.68, 3.35, 37.92], [2.36, 1.39, 36.55], [0.32, 1.77, 33.71], [1.68, 3.34, 32.32], [2.36, 1.38, 30.93], [0.29, 1.76, 27.93], [1.7, 3.32, 26.59], [2.37, 1.37, 25.2], [-1.71, 7.66, 39.32], [4.4, 1.0, 37.92], [0.33, 7.26, 36.55], [-1.71, 7.65, 33.71], [4.39, 0.99, 32.32], [0.32, 7.26, 30.93], [-1.67, 7.6, 27.93], [4.4, 0.98, 26.59], [0.35, 7.28, 25.17], [6.43, 0.6, 39.32], [7.79, 2.17, 37.92], [8.47, 0.21, 36.55], [6.43, 0.6, 33.71], [7.78, 2.16, 32.32], [8.46, 0.21, 30.93], [6.46, 0.61, 27.94], [7.8, 2.14, 26.52], [8.49, 0.17, 25.17]], "largest_force_eV_per_A": 0.102}, "run_times": ["structure search with the learned potential PET-MAD and D3 (223 atoms): 495 s on 16 vCPUs (AMD EPYC).", "r²SCAN+rVV10 potentials and edges of a bulk crystal in our DFT code (10 atoms): 8 s on 16 vCPUs (AMD EPYC).", "HSE06 band edges of a bulk crystal in our DFT code (10 atoms): 20 s on 16 vCPUs (Intel Xeon).", "r²SCAN+rVV10 relaxation of a slab in our DFT code, 3 runs (63 to 223 atoms): 75 to 840 s each on 16 vCPUs (AMD EPYC, Intel Xeon).", "r²SCAN+rVV10 single point of a slab in our DFT code, 3 runs (63 to 223 atoms): 87 to 453 s each on 16 vCPUs (AMD EPYC)."]}